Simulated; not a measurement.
{"material": "P2₁3 RuSi(100) on P-3m1 BaMg₂Bi₂(10-11)", "family": "junctions of semiconductors and insulators", "design": {"substrate": "BaMg2Bi2", "film": "RuSi", "fit": 1}, "method": "One abrupt interface between two stoichiometric slabs in vacuum, at 0 K, with the film strained to the substrate. Indices are on the axes of each space group's standard setting. Each crystal was relaxed beforehand in r²SCAN+rVV10 in VASP. The learned potential PET-MAD ranked its faces and endings, and with D3 chose the arrangement, and but for magnetic metals and some other magnets set the film's thinning and inner displacements and each slab's far face, which DFT holds as they are. r²SCAN+rVV10 in our DFT code (PAW, 480 eV, dipole correction) relaxed up to 6 Å on each side of the interface, and the same atoms of each slab alone, for up to three pairs of endings. The values are those of the pair with the highest work of separation less the cost of its two cuts, which is the potential's. Band edges are those of the unstrained bulk crystals in HSE06, plus any spin–orbit shift, lined up by the atoms' potentials in each slab's middle, and followed to the interface along any field there. The spin–orbit shifts of BaMg₂Bi₂ and RuSi are HSE06's own, on that build. They're how far the whole zone's edges move, against the mean potential, when the coupling is turned on.", "check_against_measurements": {"summary": "The valence offsets were compared with published measurements on 103 pairs, whatever face was measured, and the conduction offsets on 40, many of them derived from measured gaps. They were 0.91 and 0.93 eV off (root mean square). Half of the valence offsets were within 0.38 eV, but 19 missed by over 1 eV, and the worst by 3.9 eV. Sorted afterwards, those with a face that is said to be made neutral by a partly filled plane, or with a warning of a field, did no better than predicting no change, and those with a gap of over 6 eV were about 1.2 eV off. The work and the dipole are unchecked. About a fifth of the library was added after this comparison: most of its magnets, ordered alloys and semimetals, every crystal of over 24 atoms, and those with Pr, Nd or a noble gas.", "properties": {"valence offset": {"bar": "missed, with a mean error in a change of 0.92 eV, against a bar of 0.35 and 1.76 for predicting no change", "least_change_taken_as_resolved": "0.95 eV"}, "conduction offset": {"bar": "missed, with a mean error in a change of 0.70 eV, against a bar of 0.35 and 1.42 for predicting no change", "least_change_taken_as_resolved": "0.95 eV"}}}, "warnings": ["Nothing tests how far the two crystals would react in time, or whether this interface could be grown. Other faces, endings or oxygen contents can give very different values."], "caution": "Some of these results are doubtful; see the notes after them.", "substrate": {"formula": "BaMg2Bi2", "space_group": "P-3m1", "lattice_lengths_A": [4.86, 4.86, 8.248], "face": "(10-11)", "cells_in_the_ending": 1, "outer_planes_before_relaxing": "Mg, BaBi at 1.0 Å, Bi at 1.3 Å, Mg at 2.2 Å", "on_the_relaxed_bare_face": "each element's outermost atom lies at a depth of 0.0 Å for Mg, 0.3 Å for Bi and 0.6 Å for Ba", "hse06_gap_eV": 0.49, "r2scan_rvv10_gap_without_spin_orbit_coupling_eV": 1.05, "spin_orbit_coupling_included": true, "bare_ionisation_energy_eV": 3.27, "bare_electron_affinity_eV": 2.78}, "film": {"formula": "RuSi", "space_group": "P2_13", "lattice_lengths_A": [4.701, 4.701, 4.701], "face": "(100)", "cells_in_the_ending": 1, "outer_planes_before_relaxing": "RuSi, RuSi at 1.1 Å, RuSi at 2.4 Å", "on_the_relaxed_bare_face": "each element's outermost atom lies at a depth of 0.0 Å for Ru and 0.0 Å for Si", "note": "The lattice lengths are the unstrained crystal's, and the bare levels the strained film's.", "hse06_gap_eV": 0.64, "r2scan_rvv10_gap_without_spin_orbit_coupling_eV": 0.3, "spin_orbit_coupling_included": true, "bare_ionisation_energy_eV": 4.87, "bare_electron_affinity_eV": 4.23}, "fit": "4 cells of RuSi(100) on 2 of BaMg₂Bi₂(10-11), with [010] along [1-210], in 90.0 Å² and 220 atoms; the film is strained by +3.4% and −1.5% in the plane and −0.9% along its normal", "values": {"valence_offset_eV": -0.57, "conduction_offset_eV": -0.41, "work_of_separation_J_per_m2": 1.58, "shortest_distance_across_A": 2.68, "interface_dipole_eV": 1.04, "alignment": "staggered (type II), with the lower conduction edge in RuSi and the higher valence edge in BaMg₂Bi₂"}, "standard_errors": {}, "definitions": {"valence_offset_eV": "The film's valence edge less the substrate's.", "conduction_offset_eV": "The film's conduction edge less the substrate's.", "work_of_separation_J_per_m2": "The energy to part the interface into two relaxed slabs, with the film still strained.", "shortest_distance_across_A": "The shortest distance between an atom of the substrate and one of the film.", "interface_dipole_eV": "How far joining raises the film's levels against the substrate's, from where a common vacuum level puts them."}, "search": ["the learned potential PET-MAD, with D3's dispersion, relaxed 32 placings, and has a work of separation of 1.78 J/m² for this one", "BaMg₂Bi₂ ends, before relaxing and in one cell of its face, in Mg, BaBi at 1.0 Å, Bi at 1.3 Å, Mg at 2.2 Å", "RuSi ends, before relaxing and in one cell of its face, in RuSi, RuSi at 1.1 Å, RuSi at 2.4 Å", "RuSi is chiral, and the search may have laid it in either hand"], "other_endings": [], "bonding": "shortest distance across 2.68 Å (Si–Mg, the film's atom first); contacts within 1.17 times their covalent radii and 0.7 Å of both atoms' shortest: Si–Mg 4.4 per nm² at 2.68–2.80 Å, Ru–Bi 4.4 per nm² at 2.89–2.91 Å, Ru–Mg 6.7 per nm² at 2.94–3.13 Å, Si–Bi 2.2 per nm² at 3.01 Å, Ru–Ba 4.4 per nm² at 3.33–3.57 Å, Si–Ba 4.4 per nm² at 3.45–3.61 Å", "structure": {"cell_A": [[4.86, 0.0, 0.0], [0.0, 18.52, 0.0], [0.0, 0.0, 57.6]], "symbols": "Mg Bi Ba Bi Mg Mg Bi Ba Bi Mg Mg Bi Ba Bi Mg Mg Bi Ba Bi Mg Mg Bi Ba Bi Mg Mg Bi Ba Bi Mg Mg Bi Ba Bi Mg Mg Bi Ba Bi Mg Mg Bi Ba Bi Mg Mg Bi Ba Bi Mg Mg Bi Ba Bi Mg Mg Bi Ba Bi Mg Ru Si Si Ru Ru Si Si Ru Ru Si Si Ru Ru Si Si Ru Ru Si Si Ru Ru Si Si Ru Ru Si Si Ru Ru Si Si Ru Ru Si Si Ru Ru Si Si Ru Ru Si Si Ru Ru Si Si Ru Ru Si Si Ru Ru Si Si Ru Ru Si Si Ru Ru Si Si Ru Ru Si Si Ru Ru Si Si Ru Ru Si Si Ru Ru Si Si Ru Ru Si Si Ru Ru Si Si Ru Ru Si Si Ru Ru Si Si Ru Ru Si Si Ru Ru Si Si Ru Ru Si Si Ru Ru Si Si Ru Ru Si Si Ru Ru Si Si Ru Ru Si Si Ru Ru Si Si Ru Ru Si Si Ru Ru Si Si Ru Ru Si Si Ru Ru Si Si Ru Ru Si Si Ru Ru Si Si Ru Ru Si Si Ru Ru Si Si Ru", "substrate_atoms": 60, "positions_from_the_learned_potential_A": [[2.43, 4.9, 7.04], [4.86, 6.36, 7.33], [2.43, 8.95, 7.61], [2.43, 2.22, 7.86], [4.86, 3.63, 8.76], [0.0, 6.78, 10.26], [2.43, 8.27, 11.11], [2.43, 1.61, 11.4], [4.86, 4.19, 11.65], [2.43, 5.66, 12.48], [2.43, 8.73, 14.06], [2.43, 0.94, 14.89], [4.86, 3.52, 15.15], [2.43, 6.1, 15.4], [0.0, 7.57, 16.23], [2.43, 1.38, 17.81], [0.0, 2.85, 18.64], [2.43, 5.43, 18.9], [4.86, 8.02, 19.15], [0.0, 0.22, 19.98], [4.86, 3.3, 21.56], [2.43, 4.76, 22.39], [0.03, 7.33, 22.66], [4.83, 0.63, 22.87], [2.39, 2.07, 23.57], [2.56, 5.46, 25.36], [0.21, 6.92, 26.14], [4.7, 0.21, 26.56], [2.35, 2.76, 26.37], [0.06, 4.29, 27.33], [4.86, 14.16, 7.04], [2.43, 15.62, 7.33], [4.86, 18.21, 7.61], [4.86, 11.48, 7.86], [2.43, 12.89, 8.76], [2.43, 16.04, 10.26], [4.86, 17.53, 11.11], [4.86, 10.87, 11.4], [2.43, 13.45, 11.65], [0.0, 14.92, 12.48], [4.86, 17.99, 14.06], [0.0, 10.2, 14.89], [2.43, 12.78, 15.15], [4.86, 15.36, 15.4], [2.43, 16.83, 16.23], [4.86, 10.64, 17.81], [2.43, 12.11, 18.64], [4.86, 14.69, 18.9], [2.43, 17.28, 19.15], [2.43, 9.48, 19.98], [2.43, 12.56, 21.56], [0.0, 14.02, 22.39], [2.4, 16.6, 22.66], [2.46, 9.9, 22.87], [0.04, 11.34, 23.58], [4.76, 14.72, 25.36], [2.24, 16.18, 26.14], [2.62, 9.45, 26.52], [0.1, 12.04, 26.39], [2.42, 13.54, 27.31], [2.3, 13.44, 50.56], [4.79, 14.22, 50.53], [2.2, 15.75, 49.8], [4.75, 11.95, 49.71], [3.68, 14.36, 48.37], [1.37, 13.35, 48.36], [3.85, 11.93, 47.49], [1.21, 15.54, 47.38], [2.36, 13.21, 46.14], [4.61, 14.22, 46.01], [2.17, 15.66, 45.19], [4.81, 12.05, 45.06], [3.62, 14.36, 43.82], [1.4, 13.35, 43.69], [3.83, 11.91, 42.86], [1.19, 15.53, 42.73], [2.38, 13.21, 41.49], [4.6, 14.23, 41.36], [2.17, 15.66, 40.53], [4.81, 12.05, 40.41], [3.62, 14.36, 39.16], [1.4, 13.35, 39.03], [3.83, 11.91, 38.2], [1.19, 15.53, 38.08], [2.38, 13.21, 36.83], [4.6, 14.23, 36.7], [2.17, 15.66, 35.88], [4.81, 12.05, 35.75], [3.62, 14.36, 34.5], [1.4, 13.35, 34.37], [3.82, 11.91, 33.56], [1.21, 15.53, 33.42], [2.35, 13.22, 32.18], [4.57, 14.25, 32.1], [2.18, 15.69, 31.16], [4.74, 12.06, 31.21], [3.67, 14.3, 29.88], [1.31, 13.48, 29.81], [3.63, 11.91, 29.06], [1.27, 15.76, 28.84], [2.3, 18.07, 50.56], [4.79, 0.33, 50.53], [2.2, 1.86, 49.8], [4.75, 16.58, 49.71], [3.68, 0.47, 48.37], [1.37, 17.98, 48.36], [3.85, 16.56, 47.49], [1.21, 1.65, 47.38], [2.36, 17.84, 46.14], [4.61, 0.33, 46.01], [2.17, 1.77, 45.19], [4.81, 16.68, 45.06], [3.62, 0.47, 43.82], [1.4, 17.98, 43.69], [3.83, 16.54, 42.86], [1.19, 1.64, 42.73], [2.38, 17.84, 41.49], [4.6, 0.34, 41.36], [2.17, 1.77, 40.53], [4.81, 16.68, 40.41], [3.62, 0.47, 39.16], [1.4, 17.98, 39.03], [3.83, 16.54, 38.2], [1.19, 1.64, 38.08], [2.38, 17.84, 36.83], [4.6, 0.34, 36.7], [2.17, 1.77, 35.88], [4.81, 16.68, 35.75], [3.62, 0.47, 34.5], [1.4, 17.98, 34.37], [3.83, 16.54, 33.55], [1.21, 1.63, 33.43], [2.38, 17.85, 32.18], [4.6, 0.34, 32.08], [2.18, 1.75, 31.2], [4.8, 16.69, 31.17], [3.71, 0.4, 29.88], [1.42, 18.06, 29.67], [3.69, 16.57, 29.01], [1.28, 1.91, 28.9], [2.3, 4.18, 50.56], [4.79, 4.96, 50.53], [2.2, 6.49, 49.8], [4.75, 2.69, 49.71], [3.68, 5.1, 48.37], [1.37, 4.09, 48.36], [3.85, 2.67, 47.49], [1.21, 6.28, 47.38], [2.36, 3.95, 46.14], [4.61, 4.96, 46.01], [2.17, 6.4, 45.19], [4.81, 2.79, 45.06], [3.62, 5.1, 43.82], [1.4, 4.09, 43.69], [3.83, 2.65, 42.86], [1.19, 6.27, 42.73], [2.38, 3.95, 41.49], [4.6, 4.97, 41.36], [2.17, 6.4, 40.53], [4.81, 2.79, 40.41], [3.62, 5.1, 39.16], [1.4, 4.09, 39.03], [3.83, 2.65, 38.2], [1.19, 6.27, 38.08], [2.38, 3.95, 36.83], [4.6, 4.97, 36.7], [2.17, 6.4, 35.88], [4.81, 2.79, 35.75], [3.62, 5.1, 34.5], [1.4, 4.09, 34.37], [3.83, 2.65, 33.56], [1.2, 6.27, 33.42], [2.37, 3.95, 32.19], [4.58, 4.98, 32.1], [2.15, 6.41, 31.18], [4.79, 2.8, 31.2], [3.69, 5.03, 29.9], [1.39, 4.21, 29.78], [3.64, 2.68, 29.07], [1.2, 6.49, 28.86], [2.3, 8.81, 50.56], [4.79, 9.59, 50.53], [2.2, 11.12, 49.8], [4.75, 7.32, 49.71], [3.68, 9.73, 48.37], [1.37, 8.72, 48.36], [3.85, 7.3, 47.49], [1.21, 10.91, 47.38], [2.36, 8.58, 46.14], [4.61, 9.59, 46.01], [2.17, 11.03, 45.19], [4.81, 7.42, 45.06], [3.62, 9.73, 43.82], [1.4, 8.72, 43.69], [3.83, 7.28, 42.86], [1.19, 10.9, 42.73], [2.38, 8.58, 41.49], [4.6, 9.6, 41.36], [2.17, 11.03, 40.53], [4.81, 7.42, 40.41], [3.62, 9.73, 39.16], [1.4, 8.72, 39.03], [3.83, 7.28, 38.2], [1.19, 10.9, 38.08], [2.38, 8.58, 36.83], [4.6, 9.6, 36.7], [2.17, 11.03, 35.88], [4.81, 7.42, 35.75], [3.62, 9.73, 34.5], [1.4, 8.72, 34.37], [3.82, 7.28, 33.55], [1.2, 10.9, 33.43], [2.36, 8.58, 32.19], [4.57, 9.62, 32.08], [2.14, 11.04, 31.2], [4.76, 7.44, 31.16], [3.62, 9.66, 29.87], [1.29, 8.83, 29.67], [3.58, 7.3, 29.03], [1.21, 11.16, 28.89]], "relaxed_positions_A": [[2.43, 4.9, 7.04], [4.86, 6.36, 7.33], [2.43, 8.95, 7.61], [2.43, 2.22, 7.86], [4.86, 3.63, 8.76], [0.0, 6.78, 10.26], [2.43, 8.27, 11.11], [2.43, 1.61, 11.4], [4.86, 4.19, 11.65], [2.43, 5.66, 12.48], [2.43, 8.73, 14.06], [2.43, 0.94, 14.89], [4.86, 3.52, 15.15], [2.43, 6.1, 15.4], [0.0, 7.57, 16.23], [2.43, 1.38, 17.81], [0.0, 2.85, 18.64], [2.43, 5.43, 18.9], [4.86, 8.02, 19.15], [0.0, 0.22, 19.98], [4.86, 3.3, 21.56], [2.43, 4.76, 22.39], [0.04, 7.35, 22.64], [4.83, 0.63, 22.88], [2.39, 2.07, 23.54], [2.59, 5.41, 25.29], [0.26, 6.87, 26.14], [4.7, 0.18, 26.51], [2.33, 2.72, 26.39], [0.03, 4.26, 27.33], [4.86, 14.16, 7.04], [2.43, 15.62, 7.33], [4.86, 18.21, 7.61], [4.86, 11.48, 7.86], [2.43, 12.89, 8.76], [2.43, 16.04, 10.26], [4.86, 17.53, 11.11], [4.86, 10.87, 11.4], [2.43, 13.45, 11.65], [0.0, 14.92, 12.48], [4.86, 17.99, 14.06], [0.0, 10.2, 14.89], [2.43, 12.78, 15.15], [4.86, 15.36, 15.4], [2.43, 16.83, 16.23], [4.86, 10.64, 17.81], [2.43, 12.11, 18.64], [4.86, 14.69, 18.9], [2.43, 17.28, 19.15], [2.43, 9.48, 19.98], [2.43, 12.56, 21.56], [0.0, 14.02, 22.39], [2.4, 16.6, 22.64], [2.47, 9.89, 22.87], [0.05, 11.33, 23.55], [4.75, 14.67, 25.3], [2.22, 16.13, 26.14], [2.65, 9.42, 26.52], [0.16, 11.98, 26.39], [2.47, 13.52, 27.32], [2.29, 13.48, 50.63], [4.78, 14.26, 50.59], [2.19, 15.79, 49.87], [4.74, 11.99, 49.78], [3.67, 14.4, 48.43], [1.36, 13.39, 48.43], [3.84, 11.96, 47.55], [1.2, 15.58, 47.45], [2.36, 13.25, 46.2], [4.6, 14.26, 46.07], [2.16, 15.7, 45.25], [4.8, 12.09, 45.13], [3.61, 14.4, 43.88], [1.39, 13.38, 43.75], [3.82, 11.95, 42.92], [1.18, 15.57, 42.8], [2.37, 13.25, 41.55], [4.59, 14.27, 41.42], [2.16, 15.7, 40.6], [4.8, 12.09, 40.47], [3.61, 14.4, 39.22], [1.39, 13.38, 39.09], [3.82, 11.95, 38.27], [1.18, 15.57, 38.14], [2.37, 13.25, 36.89], [4.59, 14.27, 36.77], [2.16, 15.7, 35.94], [4.8, 12.09, 35.81], [3.61, 14.4, 34.57], [1.39, 13.38, 34.44], [3.8, 11.95, 33.61], [1.2, 15.57, 33.49], [2.34, 13.27, 32.25], [4.57, 14.29, 32.13], [2.2, 15.74, 31.2], [4.74, 12.09, 31.28], [3.64, 14.3, 29.92], [1.27, 13.51, 29.84], [3.68, 11.89, 29.09], [1.3, 15.8, 28.87], [2.29, 18.11, 50.63], [4.78, 0.37, 50.59], [2.19, 1.9, 49.87], [4.74, 16.62, 49.78], [3.67, 0.51, 48.43], [1.36, 18.02, 48.43], [3.84, 16.59, 47.55], [1.2, 1.69, 47.45], [2.36, 17.88, 46.2], [4.6, 0.37, 46.07], [2.16, 1.81, 45.25], [4.8, 16.72, 45.13], [3.61, 0.51, 43.88], [1.39, 18.01, 43.75], [3.82, 16.58, 42.92], [1.18, 1.68, 42.8], [2.37, 17.88, 41.55], [4.59, 0.38, 41.42], [2.16, 1.81, 40.6], [4.8, 16.72, 40.47], [3.61, 0.51, 39.22], [1.39, 18.01, 39.09], [3.82, 16.58, 38.27], [1.18, 1.68, 38.14], [2.37, 17.88, 36.89], [4.59, 0.38, 36.77], [2.16, 1.81, 35.94], [4.8, 16.72, 35.81], [3.61, 0.51, 34.57], [1.39, 18.01, 34.44], [3.82, 16.57, 33.6], [1.2, 1.67, 33.5], [2.37, 17.89, 32.25], [4.59, 0.38, 32.12], [2.19, 1.81, 31.25], [4.8, 16.71, 31.23], [3.66, 0.4, 29.92], [1.34, 18.1, 29.73], [3.76, 16.53, 29.04], [1.27, 1.93, 28.96], [2.29, 4.22, 50.63], [4.78, 5.0, 50.59], [2.19, 6.52, 49.87], [4.74, 2.73, 49.78], [3.67, 5.14, 48.43], [1.36, 4.13, 48.43], [3.84, 2.7, 47.55], [1.2, 6.32, 47.45], [2.36, 3.99, 46.2], [4.6, 5.0, 46.07], [2.16, 6.44, 45.25], [4.8, 2.83, 45.13], [3.61, 5.14, 43.88], [1.39, 4.12, 43.75], [3.82, 2.69, 42.92], [1.18, 6.31, 42.8], [2.37, 3.99, 41.55], [4.59, 5.01, 41.42], [2.16, 6.44, 40.6], [4.8, 2.83, 40.47], [3.61, 5.14, 39.22], [1.39, 4.12, 39.09], [3.82, 2.69, 38.27], [1.18, 6.31, 38.14], [2.37, 3.99, 36.89], [4.59, 5.01, 36.77], [2.16, 6.44, 35.94], [4.8, 2.83, 35.81], [3.61, 5.14, 34.57], [1.39, 4.12, 34.44], [3.81, 2.68, 33.61], [1.19, 6.3, 33.49], [2.35, 3.99, 32.26], [4.57, 5.02, 32.13], [2.16, 6.47, 31.21], [4.78, 2.82, 31.26], [3.65, 5.03, 29.94], [1.36, 4.24, 29.8], [3.64, 2.67, 29.09], [1.14, 6.51, 28.88], [2.29, 8.85, 50.63], [4.78, 9.63, 50.59], [2.19, 11.16, 49.87], [4.74, 7.36, 49.78], [3.67, 9.77, 48.43], [1.36, 8.76, 48.43], [3.84, 7.33, 47.55], [1.2, 10.95, 47.45], [2.36, 8.62, 46.2], [4.6, 9.63, 46.07], [2.16, 11.07, 45.25], [4.8, 7.46, 45.13], [3.61, 9.77, 43.88], [1.39, 8.75, 43.75], [3.82, 7.32, 42.92], [1.18, 10.94, 42.8], [2.37, 8.62, 41.55], [4.59, 9.64, 41.42], [2.16, 11.07, 40.6], [4.8, 7.46, 40.47], [3.61, 9.77, 39.22], [1.39, 8.75, 39.09], [3.82, 7.32, 38.27], [1.18, 10.94, 38.14], [2.37, 8.62, 36.89], [4.59, 9.64, 36.77], [2.16, 11.07, 35.94], [4.8, 7.46, 35.81], [3.61, 9.77, 34.57], [1.39, 8.75, 34.44], [3.81, 7.31, 33.6], [1.19, 10.94, 33.5], [2.34, 8.62, 32.25], [4.57, 9.65, 32.13], [2.18, 11.09, 31.24], [4.75, 7.46, 31.23], [3.62, 9.65, 29.94], [1.29, 8.85, 29.73], [3.59, 7.29, 29.06], [1.21, 11.17, 28.96]], "largest_force_eV_per_A": 0.05}, "notes_on_the_results": {"warnings": ["Alone, the slab of RuSi has states deep in its gap, as a face that isn't fully reconstructed does. Its bare levels, the dipole and the work may therefore be far from a real surface's, and so may the line-up where the crystals hardly bond.", "The joined cell has next to no gap in r²SCAN, so the offsets depend on how the states there are filled.", "The comparison with measurements had no search of the whole zone, and took every spin–orbit shift from r²SCAN, so it doesn't test how the edges of BaMg₂Bi₂ and RuSi are found here."]}, "run_times": ["structure search with the learned potential PET-MAD and D3 (220 atoms): 367 s on 16 vCPUs (AMD EPYC).", "r²SCAN+rVV10 potentials and edges of a bulk crystal in our DFT code, 2 runs (5 to 8 atoms): 4 to 6 s each on 16 vCPUs (AMD EPYC).", "HSE06 band edges of a bulk crystal in our DFT code, 2 runs (5 to 8 atoms): 9 s each on 16 vCPUs (AMD EPYC).", "r²SCAN+rVV10 relaxation of a slab in our DFT code, 3 runs (60 to 220 atoms): 98 to 3,245 s each on 16 vCPUs (AMD EPYC, Intel Xeon).", "r²SCAN+rVV10 single point of a slab in our DFT code (220 atoms): 341 s on 60 vCPUs (AMD EPYC).", "r²SCAN+rVV10 single point of a slab in our DFT code, 2 runs (60 to 160 atoms): 80 to 227 s each on 16 vCPUs (AMD EPYC).", "HSE06 band edges of BaMg₂Bi₂, at listed points and over the zone, in our DFT code (5 atoms): 14 s on 16 vCPUs (Intel Xeon).", "HSE06 band edges of BaMg₂Bi₂ over the zone, without and with spin–orbit coupling, each started from r²SCAN, in our DFT code (5 atoms): 392 s on 16 vCPUs (Intel Xeon).", "HSE06 band edges of RuSi, at listed points and over the zone, in our DFT code (8 atoms): 16 s on 16 vCPUs (Intel Xeon).", "HSE06 band edges of RuSi over the zone, without and with spin–orbit coupling, each started from r²SCAN, in our DFT code (8 atoms): 74 s on 16 vCPUs (Intel Xeon)."]}